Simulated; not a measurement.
{"formula": "Ce2PdS4", "space_group": "Fdd2", "property": "effective masses", "method": {"name": "r²SCAN without spin–orbit coupling or phonons, as the bare bands' conductivity masses, averaged over each edge's carriers at 300 K", "program": "The DFT code and BoltzTraP2 26.3.1"}, "notes": ["A carrier's mass is the harmonic mean over directions.", "The distance to the next band is the least at one k-point, among the states within 0.1 eV of the edge.", "The moments are held in their order, which a real crystal may have lost at 300 K. Another order, even of nearly the same energy, can halve or double a heavy mass.", "Coordinates of k are in the reciprocal axes of the conventional cell.", "The remaining notes are on the crystal's structure and ground state.", "r²SCAN leaves the 4f electron of trivalent Ce at the Fermi level, which can make an insulator a metal. A partly filled 4f shell has several states in r²SCAN, and a calculation can end in one that is up to 0.1 eV per atom above the lowest.", "r²SCAN can choose the wrong magnetic order, or give one to a crystal that really has none."], "caution": "Some of these results are doubtful; see the notes after them.", "values": {"electron_mass_mₑ": 22, "electron_masses_by_direction_mₑ": {"along a": 16, "along c": 24, "along b": 30}, "electron_density_of_states_mass_mₑ": 22, "effective_density_of_conduction_states_at_300_K_per_cm3": 2.5e+21, "conduction_bottom_at": "near k = (1, 0.75, 0.04)", "distance_to_the_next_conduction_band_of_its_spin_eV": 0.0, "hole_mass_mₑ": 3.5, "hole_masses_by_direction_mₑ": {"along a": 3.0, "along c": 3.9, "along b": 3.9}, "hole_density_of_states_mass_mₑ": 5.2, "effective_density_of_valence_states_at_300_K_per_cm3": 2.9e+20, "valence_top_at": "Γ", "distance_to_the_next_valence_band_of_its_spin_eV": 0.35}, "structure": {"cell": {"a": 10.906, "b": 13.295, "c": 8.46}, "sites": [["Ce", "16b", 0.0486, 0.2265, 0], ["Pd", "8a", 0, 0, 0.1156], ["S", "16b", 0.0261, 0.1259, 0.7132], ["S", "16b", 0.0849, 0.1391, 0.2979]], "relaxed_in": "r²SCAN", "starting_structure": "a guess, made by putting other elements into another crystal's structure, and relaxing or resizing it with learned potentials"}, "ground_state": {"method": "r²SCAN", "program": "dft", "energy_above_hull_meV_per_atom": 72, "magnetic_order": "antiferromagnetic"}, "notes_on_the_results": {"notes": ["HSE06 puts the conduction bottom near k = (0.96, 0.39, 0.04), so the electrons' masses may differ from these.", "HSE06 puts the valence top near k = (0, 0.67, 0.67), so the holes' masses may differ from these.", "The conduction band may be cerium's 4f, which r²SCAN misplaces.", "The remaining notes are on the crystal's structure and ground state.", "In r²SCAN, a gap as narrow as this crystal's is often half the real one, or less.", "Its Ce comes out tetravalent, with no moment, which is doubtful in a compound without N, O, F or Cl: in our tests Ce was trivalent in all 30 such compounds that had a gap and a measured structure, though most of their formulas ask for that. So the real crystal, if it exists, may have moments on Ce, and then a narrower gap or none, whatever the method's usual error."], "on_the_method": {"known_error": "We have no test on magnets or on bands as narrow as its electrons' and holes', whose masses depend strongly on the functional, and whose real carriers often hop as small polarons."}}, "run_times": {"this_property": ["r²SCAN single point with band energies, 6 runs (14 atoms, 144 k-points, spin-polarised): from 44 s (bands at 2 k-points) to 2.5 min (bands at 320 k-points) on 16 vCPUs (Intel Xeon), summing to 9.0 min.", "BoltzTraP2, band interpolation and Boltzmann transport (14 atoms, 40 bands, 578 irreducible k-points): 13 s on 4 vCPUs (AMD EPYC).", "Together these used 2.4 vCPU-hours."]}}